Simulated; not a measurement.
{"formula": "FrNbCl6", "space_group": "C2/c", "property": "relaxed structure and formation energy", "method": {"name": "r²SCAN+rVV10", "program": "dft", "known_error": "On compounds with a large volume per atom in our tests, it missed measured formation enthalpies by 0.06 eV per atom and volumes by 1.7% on average."}, "notes": ["A learned potential took the relaxation's first steps, and DFT finished it. No distortion of lower symmetry was looked for, except any that an order of spins or orbitals brings, so the crystal may be unstable against one.", "The values with spin–orbit coupling rest on a further run, with no atom moved. All the others leave it out.", "The hull is built from a list of measured and predicted phases of these elements, in the same method. Most of those were relaxed by a learned potential and then loosely by DFT, which in a few left the potential's cell as it was.", "A label such as Cl1 counts that element's sites, in the structure's order.", "The formation energy is relative to bcc Fr (a calculated form, as the solid has never been made), bcc Nb and Cl₂ molecules.", "Our list of phases has no other structure of this formula, so none was compared.", "Nearly all the compounds of Fr from which the hull is built are copies of like elements' compounds, so a missing competing phase is likelier than usual.", "Francium has no stable isotope, so this crystal is radioactive.", "The gap of a halide in r²SCAN+rVV10 is typically 25 to 35% too narrow, by our tests."], "values": {"formation_energy_eV_per_atom": -1.841, "energy_above_hull_meV_per_atom": 0, "band_gap_eV": 2.58, "gap_is_direct": false, "least_direct_gap_eV": 2.6, "density_g_per_cm3": 3.8, "volume_Å3_per_atom": 28.86, "magnetic_order": "none", "formation_energy_with_spin_orbit_eV_per_atom": -1.842, "band_gap_with_spin_orbit_eV": 2.55, "least_direct_gap_with_spin_orbit_eV": 2.58, "dimensions_of_bonding": 3, "is_polar": false, "nearest_neighbours_Å": {"Nb–Cl": 2.36, "Fr–Cl": 3.59}, "neighbours": {"Fr": "12 Cl at 3.59 to 3.70 Å [FrCl₁₂ anticuboctahedron]", "Nb": "6 Cl (2 at 2.36 and 4 at 2.37 Å) [NbCl₆ octahedron]", "Cl1": "1 Nb at 2.37 Å and 2 Fr at 3.66 and 3.67 Å", "Cl2": "1 Nb at 2.36 Å and 2 Fr at 3.64 and 3.70 Å", "Cl3": "1 Nb at 2.37 Å and 2 Fr at 3.59 and 3.63 Å"}, "lowest_mixture_of_other_formulas": [{"formula": "FrNb2Cl11", "space_group": "C2/m", "share_of_atoms": 0.875, "formation_energy_eV_per_atom": -1.715, "structure_is_by_analogy": true}, {"formula": "FrCl", "space_group": "Pm-3m", "share_of_atoms": 0.125, "formation_energy_eV_per_atom": -2.266, "structure_is_by_analogy": true}], "energy_above_that_mixture_meV_per_atom": -58}, "structure": {"cell": {"a": 12.206, "b": 6.27, "c": 12.308, "beta": 101.32}, "sites": [["Fr", "4e", 0, 0.1093, 0.25], ["Nb", "4c", 0.25, 0.25, 0], ["Cl", "8f", 0.0804, 0.3915, 0.8987], ["Cl", "8f", 0.1531, 0.0582, 0.5393], ["Cl", "8f", 0.2155, 0.4166, 0.1627]], "relaxed_in": "r²SCAN+rVV10", "before_relaxation": {"source": "a guess, made by putting other elements into another crystal's structure, with its cell estimated from like compounds, by learned potentials and a fit to DFT's volumes", "space_group": "C2/c", "cell": {"a": 12.329, "b": 6.472, "c": 12.467, "beta": 102.04}, "sites": [["Fr", "4e", 0, 0.103, 0.25], ["Nb", "4c", 0.25, 0.25, 0], ["Cl", "8f", 0.0815, 0.3933, 0.8979], ["Cl", "8f", 0.1513, 0.0503, 0.5359], ["Cl", "8f", 0.2168, 0.4094, 0.1628]]}}, "notes_on_the_results": {"notes": ["The relaxed crystal is itself among the listed phases, one built by analogy with a form of CsNbCl₆.", "No moments survive from a start with parallel spins.", "The band gap is indirect, from a point near k = (0.25, 0.03, −0.17) to the zone-boundary point k = (0.5, 0.5, −0.5). The least direct gap lies at the zone-boundary point k = (0.5, 0.5, −0.5). Here k is in the reciprocal axes of the conventional cell."]}, "run_times": {"relaxation_and_ground_state": ["The learned potential PET-MAD, first guess at the structure, which DFT may not use (16 atoms): 18 s on 4 vCPUs (AMD EPYC).", "r²SCAN+rVV10 single point, 2 runs (16 atoms): 13 s (80 k-points) and 26 s (24 k-points, spin-polarised) on 16 vCPUs (AMD EPYC).", "r²SCAN+rVV10 single point (16 atoms, 16 k-points): 62 s on 4 vCPUs (Intel Xeon).", "r²SCAN+rVV10 relaxation (16 atoms, 24 k-points, 5 steps): 36 s on 16 vCPUs (AMD EPYC).", "r²SCAN+rVV10 single point with band energies, 3 runs (16 atoms, 24 k-points): from 12 s (bands at 17 k-points) to 18 s (bands at 60 k-points) on 16 vCPUs (AMD EPYC), summing to 47 s.", "r²SCAN+rVV10+SOC single point with band energies (16 atoms, 16 k-points, bands at 9 k-points): 48 s on 16 vCPUs (AMD EPYC).", "Together these used 51 vCPU-minutes."]}}